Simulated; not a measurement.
{"series": "Pd clusters on Ti(0001)", "what_changes": "the number of atoms", "about": "These values are gathered from the members' own records, and the series may have further members that aren't given here. A pair of members is compared in the methods that have both. The methods disagree on it if two put it in opposite orders, each by more than any stated margin, and it's otherwise too close to tell if one is within that margin. Signs are counted likewise. A percentage is null where the mean size is within the margin. Agreement between methods doesn't show that they're right.", "quantities": [{"quantity": "binding of the last atom, against a lone adatom, in eV", "methods_and_checks": ["Slab DFT in our DFT code, on the lowest flat and heaped clusters that a search with learned potentials and DFT found. Each semilocal method relaxed those, and any hybrid's or VASP's values are single points. A positive binding is a gain. One that breaks or much stretches a bond of the slab counts as reacted, and is used only where no other was found, or where most clusters react. A cluster is heaped if an atom sits on top of others, or stands over 1.2 Å above one and clearly further from the slab, so an upright one counts. Any other is called flat, and can be tilted, puckered or even three-dimensional. Either may be a saddle. This method missed our own marks against measurements. In r²SCAN+rVV10, dimers' binding on metals had a median error of 47% (0.09 eV; always guessing the measured median gives 34%), too strong in 6 of 14, with the right sign in 10 of 11 changes over 0.1 eV. Lone atoms' binding, nearly all on metals, had a median error of 26% (0.53 eV; always guessing the measured median gives 15%), too strong in 21 of 26, with the right sign in 48 of 62 changes over 0.1 eV. Whether the flat cluster of six is the lower gave the observed wetting in 50 of 59 pairs, and wrongly said 'wets' in 9 and 'does not wet' in 0, while guessing that metals alone are wetted gets 50. No nitride, silica or passivated face was among these. The search can miss a form's lowest cluster, and the slab, its mesh or a sheet's cell can be too small. A search of twice the effort from another seed, on 25 random pairs whose surface mostly stays intact, ended over 0.1 eV lower for 8 of 129 structures and as much higher for 1 (by at most 1.2 eV, or 11% of that one's binding against free atoms). It found 6 forms that the first hadn't, and missed 3. With a denser mesh (and a metal one layer thicker) or a wider sheet, the binding per atom of 12 clusters of four against free atoms moved by at most 0.09 eV (2%). Heaped less flat moved by at most 0.11 eV (10% of its mean size), but for one case whose new search missed the lowest heap, by 2.0 eV."], "members": [{"member": "2 atoms", "note": "Its own record lists doubts.", "PBEsol": 0.01, "r²SCAN+rVV10": 0.24, "RPBE": 0.06}, {"member": "3 atoms", "note": "Its own record lists doubts.", "PBEsol": 0.08, "r²SCAN+rVV10": 0.32, "RPBE": 0.11}, {"member": "4 atoms", "note": "Its own record lists doubts.", "PBEsol": 0.04, "r²SCAN+rVV10": 0.37, "RPBE": -0.01}, {"member": "5 atoms", "note": "Its own record lists doubts.", "PBEsol": 0.13, "r²SCAN+rVV10": 0.37, "RPBE": 0.1}, {"member": "6 atoms", "note": "Its own record lists doubts.", "PBEsol": 0.13, "r²SCAN+rVV10": 0.42, "RPBE": 0.1}], "agreement": {"margin": 0.05, "all methods": {"on_each_member's_sign": {"agree": 3, "disagree": 0, "too_close_to_tell": 2}, "on_each_pair's_order": {"agree": 0, "disagree": 1, "too_close_to_tell": 9}}, "r²SCAN+rVV10 against PBEsol": {"on_each_member's_sign": {"agree": 3, "disagree": 0, "too_close_to_tell": 2}, "on_each_pair's_order": {"agree": 3, "disagree": 0, "too_close_to_tell": 7}, "mean_difference": 0.266, "mean_absolute_difference_as_percent_of_the_mean_size": 341.0, "mean_absolute_difference_in_changes_between_members_as_percent_of_their_mean_size": 75.8}, "RPBE against PBEsol": {"on_each_member's_sign": {"agree": 3, "disagree": 0, "too_close_to_tell": 2}, "on_each_pair's_order": {"agree": 2, "disagree": 0, "too_close_to_tell": 8}, "mean_difference": -0.006, "mean_absolute_difference_as_percent_of_the_mean_size": 48.7, "mean_absolute_difference_in_changes_between_members_as_percent_of_their_mean_size": 78.8}}}, {"quantity": "energy per atom over the bulk metal, in eV", "methods_and_checks": ["Slab DFT in our DFT code, on the lowest flat and heaped clusters that a search with learned potentials and DFT found. Each semilocal method relaxed those, and any hybrid's or VASP's values are single points. A positive binding is a gain. One that breaks or much stretches a bond of the slab counts as reacted, and is used only where no other was found, or where most clusters react. A cluster is heaped if an atom sits on top of others, or stands over 1.2 Å above one and clearly further from the slab, so an upright one counts. Any other is called flat, and can be tilted, puckered or even three-dimensional. Either may be a saddle. This method missed our own marks against measurements. In r²SCAN+rVV10, dimers' binding on metals had a median error of 47% (0.09 eV; always guessing the measured median gives 34%), too strong in 6 of 14, with the right sign in 10 of 11 changes over 0.1 eV. Lone atoms' binding, nearly all on metals, had a median error of 26% (0.53 eV; always guessing the measured median gives 15%), too strong in 21 of 26, with the right sign in 48 of 62 changes over 0.1 eV. Whether the flat cluster of six is the lower gave the observed wetting in 50 of 59 pairs, and wrongly said 'wets' in 9 and 'does not wet' in 0, while guessing that metals alone are wetted gets 50. No nitride, silica or passivated face was among these. The search can miss a form's lowest cluster, and the slab, its mesh or a sheet's cell can be too small. A search of twice the effort from another seed, on 25 random pairs whose surface mostly stays intact, ended over 0.1 eV lower for 8 of 129 structures and as much higher for 1 (by at most 1.2 eV, or 11% of that one's binding against free atoms). It found 6 forms that the first hadn't, and missed 3. With a denser mesh (and a metal one layer thicker) or a wider sheet, the binding per atom of 12 clusters of four against free atoms moved by at most 0.09 eV (2%). Heaped less flat moved by at most 0.11 eV (10% of its mean size), but for one case whose new search missed the lowest heap, by 2.0 eV."], "members": [{"member": "2 atoms", "note": "Its own record lists doubts.", "PBEsol": -1.0, "r²SCAN+rVV10": -0.67, "RPBE": -1.17}, {"member": "3 atoms", "note": "Its own record lists doubts.", "PBEsol": -1.02, "r²SCAN+rVV10": -0.73, "RPBE": -1.2}, {"member": "4 atoms", "note": "Its own record lists doubts.", "PBEsol": -1.02, "r²SCAN+rVV10": -0.78, "RPBE": -1.18}, {"member": "5 atoms", "note": "Its own record lists doubts.", "PBEsol": -1.04, "r²SCAN+rVV10": -0.81, "RPBE": -1.19}, {"member": "6 atoms", "note": "Its own record lists doubts.", "PBEsol": -1.06, "r²SCAN+rVV10": -0.83, "RPBE": -1.2}], "agreement": {"margin": 0.04, "all methods": {"on_each_member's_sign": {"agree": 5, "disagree": 0}, "on_each_pair's_order": {"agree": 0, "disagree": 0, "too_close_to_tell": 10}}, "r²SCAN+rVV10 against PBEsol": {"on_each_member's_sign": {"agree": 5, "disagree": 0}, "on_each_pair's_order": {"agree": 1, "disagree": 0, "too_close_to_tell": 9}, "mean_difference": 0.264, "mean_absolute_difference_as_percent_of_the_mean_size": 25.7, "mean_absolute_difference_in_changes_between_members_as_percent_of_their_mean_size": null}, "RPBE against PBEsol": {"on_each_member's_sign": {"agree": 5, "disagree": 0}, "on_each_pair's_order": {"agree": 0, "disagree": 0, "too_close_to_tell": 10}, "mean_difference": -0.16, "mean_absolute_difference_as_percent_of_the_mean_size": 15.6, "mean_absolute_difference_in_changes_between_members_as_percent_of_their_mean_size": null}}}]}